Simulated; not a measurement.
{"formula": "La2Si2O7", "space_group": "P1", "property": "effective masses", "method": {"name": "r²SCAN without spin–orbit coupling or phonons, as the bare bands' conductivity masses, averaged over each edge's carriers at 300 K", "program": "The DFT code and BoltzTraP2 26.3.1"}, "notes": ["A carrier's mass is the harmonic mean over directions.", "The distance to the next band is the least at one k-point, among the states within 0.1 eV of the edge.", "Coordinates of k are in the reciprocal axes of the conventional cell.", "The remaining notes are on the crystal's structure and ground state.", "The gap in r²SCAN is typically 20 to 30% too narrow, by our tests."], "caution": "Some of these results are doubtful; see the notes after them.", "structure": {"cell": {"a": 6.768, "b": 6.952, "c": 6.988, "alpha": 63.68, "beta": 88.03, "gamma": 88.82}, "sites": [["La", "1a", 0, 0, 0], ["La", "1a", 0.0624, 0.5271, 0.481], ["La", "1a", 0.3081, 0.003, 0.4921], ["La", "1a", 0.5745, 0.4412, 0.8538], ["Si", "1a", 0.1111, 0.4818, 0.9661], ["Si", "1a", 0.4614, 0.8725, 0.0539], ["Si", "1a", 0.5766, 0.4371, 0.3561], ["Si", "1a", 0.8082, 0.0183, 0.497], ["O", "1a", 0.0267, 0.6077, 0.0987], ["O", "1a", 0.2397, 0.6227, 0.7421], ["O", "1a", 0.2565, 0.2794, 0.0967], ["O", "1a", 0.3138, 0.9631, 0.857], ["O", "1a", 0.3205, 0.8202, 0.2652], ["O", "1a", 0.3667, 0.3552, 0.4779], ["O", "1a", 0.5556, 0.6257, 0.107], ["O", "1a", 0.6385, 0.0407, 0.01], ["O", "1a", 0.6437, 0.8488, 0.6441], ["O", "1a", 0.6755, 0.2317, 0.3233], ["O", "1a", 0.7085, 0.5079, 0.4982], ["O", "1a", 0.9316, 0.3906, 0.874], ["O", "1a", 0.9541, 0.9165, 0.3747], ["O", "1a", 0.9636, 0.1155, 0.6073]], "relaxed_in": "r²SCAN", "starting_structure": "a guess, made by putting other elements into another crystal's structure, and relaxing or resizing it with learned potentials"}, "values": {"electron_mass_mₑ": 5.9, "electron_masses_by_direction_mₑ": {"at 28° from the normal to the ab plane": 2.7, "at 2° from a": 13, "at 28° from b": 16}, "electron_density_of_states_mass_mₑ": 6.9, "effective_density_of_conduction_states_at_300_K_per_cm3": 4.5e+20, "conduction_bottom_at": "zone-boundary point k = (0.5, 0, 0)", "distance_to_the_next_conduction_band_eV": 0.11, "hole_mass_mₑ": 7.4, "hole_masses_by_direction_mₑ": {"at 7° from c": 3.6, "at 9° from the normal to the bc plane": 9.9, "at 5° from the normal to the ac plane": 39}, "hole_density_of_states_mass_mₑ": 8.7, "effective_density_of_valence_states_at_300_K_per_cm3": 6.4e+20, "valence_top_at": "zone-boundary point k = (0.5, 0.5, 0)", "distance_to_the_next_valence_band_eV": 0.06}, "ground_state": {"method": "r²SCAN", "program": "dft", "energy_above_hull_meV_per_atom": 18, "magnetic_order": "none"}, "notes_on_the_results": {"notes": ["HSE06 puts the conduction bottom at Γ, so the electrons' masses may differ from these.", "The remaining notes are on the crystal's structure and ground state.", "The crystal lies 18 meV per atom above another structure of this formula, in space group P4_1."], "on_the_method": {"known_error": "We have no test on bands as narrow as its electrons' and holes', whose masses depend strongly on the functional, and whose real carriers often hop as small polarons."}}, "run_times": {"this_property": ["r²SCAN single point with band energies, 4 runs (22 atoms, 36 k-points): from 20 s (bands at 92 k-points) to 46 s (bands at 320 k-points) on 16 vCPUs (AMD EPYC), summing to 2.3 min.", "BoltzTraP2, band interpolation and Boltzmann transport (22 atoms, 14 bands, 360 irreducible k-points): 6 s on 4 vCPUs (Intel Xeon).", "Together these used 37 vCPU-minutes."]}}